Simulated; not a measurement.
{"series": "Planar faults in rock-salt ZrN", "what_changes": "the fault or slip", "about": "These values are gathered from the members' own records, and the series may have further members that aren't given here. A pair of members is compared in the methods that have both. The methods disagree on it if two put it in opposite orders, each by more than any stated margin, and it's otherwise too close to tell if one is within that margin. Signs are counted likewise. A percentage is null where the mean size is within the margin. Agreement between methods doesn't show that they're right.", "quantities": [{"quantity": "the fault's energy, in mJ/m²", "methods_and_checks": ["r²SCAN relaxed a member in the DFT code, with plane waves and PAW, and any other functional is a single point on that structure, scaled to its own volume but for HSE06 and TASK. Boundaries of this sort haven't been checked against measurements."], "members": [{"member": "coherent twin boundary through the anions on (1 1 1)", "r2SCAN": 1022.0, "PBEsol": 1090.0, "RPBE": 955.0, "LDA": 1131.0}, {"member": "coherent twin boundary through the cations on (1 1 1)", "r2SCAN": 43.8, "PBEsol": 119.0, "RPBE": 94.4, "LDA": 135.0}], "agreement": {"margin": 2.0, "all methods": {"on_each_member's_sign": {"agree": 2, "disagree": 0}, "on_each_pair's_order": {"agree": 1, "disagree": 0}}, "PBEsol against r2SCAN": {"on_each_member's_sign": {"agree": 2, "disagree": 0}, "on_each_pair's_order": {"agree": 1, "disagree": 0}, "mean_difference": 71.6, "mean_absolute_difference_as_percent_of_the_mean_size": 13.4, "mean_absolute_difference_in_changes_between_members_as_percent_of_their_mean_size": 0.7}, "RPBE against r2SCAN": {"on_each_member's_sign": {"agree": 2, "disagree": 0}, "on_each_pair's_order": {"agree": 1, "disagree": 0}, "mean_difference": -8.2, "mean_absolute_difference_as_percent_of_the_mean_size": 11.0, "mean_absolute_difference_in_changes_between_members_as_percent_of_their_mean_size": 12.0}, "LDA against r2SCAN": {"on_each_member's_sign": {"agree": 2, "disagree": 0}, "on_each_pair's_order": {"agree": 1, "disagree": 0}, "mean_difference": 100.0, "mean_absolute_difference_as_percent_of_the_mean_size": 18.8, "mean_absolute_difference_in_changes_between_members_as_percent_of_their_mean_size": 1.8}}}]}